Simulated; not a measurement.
{"series": "The size of Si on a site of C in crystals with a gap, at the charge 0", "what_changes": "the host", "about": "These values are gathered from the members' own records, and the series may have further members that aren't given here. A pair of members is compared in the methods that have both. The methods disagree on it if two put it in opposite orders, each by more than any stated margin, and it's otherwise too close to tell if one is within that margin. Signs are counted likewise. A percentage is null where the mean size is within the margin. Agreement between methods doesn't show that they're right.", "quantities": [{"quantity": "the relaxation volume, in Å³", "methods_and_checks": ["Plane-wave PAW DFT, from supercells' stresses, with each method on its own lattice. Against measurements, and as a share of their mean size, HSE06 missed the volumes of 12 dopants in Si, Ge, GaAs and diamond by 20% on average, the pressure shifts of 16 levels in Si, Ge, GaAs and InP by 19%, and the traceless dipoles of 6 defects in Si and diamond by 26%, with every clear sign right. Most of those levels' shifts are largely the band's own. No other host was checked, and so no oxide or nitride."], "members": [{"member": "3C-SiC", "HSE06": 15.5, "DD-r²SCAN": 15.6, "r²SCAN": 15.8}, {"member": "4H-SiC", "HSE06": 15.5, "DD-r²SCAN": 15.7, "r²SCAN": 15.8}, {"member": "diamond", "HSE06": 8.8, "DD-r²SCAN": 8.9, "r²SCAN": 9.0}], "agreement": {"margin": 0.7, "all methods": {"on_each_member's_sign": {"agree": 3, "disagree": 0}, "on_each_pair's_order": {"agree": 2, "disagree": 0, "too_close_to_tell": 1}}, "DD-r²SCAN against HSE06": {"on_each_member's_sign": {"agree": 3, "disagree": 0}, "on_each_pair's_order": {"agree": 2, "disagree": 0, "too_close_to_tell": 1}, "mean_difference": 0.133, "mean_absolute_difference_as_percent_of_the_mean_size": 1.0, "mean_absolute_difference_in_changes_between_members_as_percent_of_their_mean_size": 1.5}, "r²SCAN against HSE06": {"on_each_member's_sign": {"agree": 3, "disagree": 0}, "on_each_pair's_order": {"agree": 2, "disagree": 0, "too_close_to_tell": 1}, "mean_difference": 0.267, "mean_absolute_difference_as_percent_of_the_mean_size": 2.0, "mean_absolute_difference_in_changes_between_members_as_percent_of_their_mean_size": 1.5}}}]}